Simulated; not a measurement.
{"formula": "AgBi3O2(PO4)2", "space_group": "P1", "property": "surface energy and band edges", "of": {"face": "(1 0 0)", "terminations": ["Bi, with 2 O at 0.17 Å beneath it as cut", "AgO, with O at 0.11 Å beneath it as cut"]}, "method": {"name": "r²SCAN on a slab", "program": "dft"}, "notes": ["The slab's two sides differ, so its energy and stress are their means, and any pair of numbers is in the order of the terminations.", "The slab is bare and stoichiometric. A learned potential (PET-OMat) chose its cut.", "The values leave out spin–orbit coupling.", "The remaining notes are on the crystal's structure and ground state.", "r²SCAN puts Cu's and Ag's filled d levels too high, so such a compound's gap is typically 0.8 to 1.5 eV too narrow, and can close.", "With spin–orbit coupling a gap in r²SCAN is usually too narrow, so it needn't be nearer the real one than the gap without."], "caution": "Some of these results are doubtful; see the notes after them.", "values": {"mean_surface_energy_J_per_m2": null, "ionisation_energy_eV": null, "electron_affinity_eV": null}, "structure": {"cell": {"a": 5.673, "b": 6.636, "c": 6.885, "alpha": 105.64, "beta": 109.56, "gamma": 99.34}, "sites": [["Ag", "1a", 0, 0, 0], ["Bi", "1a", 0.18, 0.5857, 0.072], ["Bi", "1a", 0.4304, 0.1922, 0.7336], ["Bi", "1a", 0.7499, 0.4104, 0.327], ["P", "1a", 0.3911, 0.6506, 0.6555], ["P", "1a", 0.8098, 0.9665, 0.4295], ["O", "1a", 0.2112, 0.6411, 0.4251], ["O", "1a", 0.2132, 0.5123, 0.7303], ["O", "1a", 0.3527, 0.3189, 0.064], ["O", "1a", 0.5036, 0.8876, 0.8157], ["O", "1a", 0.5965, 0.0818, 0.4408], ["O", "1a", 0.6054, 0.5406, 0.6436], ["O", "1a", 0.6696, 0.7254, 0.2754], ["O", "1a", 0.8249, 0.3502, 0.0138], ["O", "1a", 0.9751, 0.0839, 0.3334], ["O", "1a", 0.9912, 0.9746, 0.6555]], "relaxed_in": "r²SCAN", "starting_structure": "a guess, made by putting other elements into another crystal's structure, and relaxing or resizing it with learned potentials", "slab": {"atoms": 48, "thickness_A": 15.4, "surface_cell": {"a": 6.64, "b": 6.89, "gamma": 105.6}}}, "ground_state": {"method": "r²SCAN", "program": "dft", "energy_above_hull_meV_per_atom": 5, "magnetic_order": "none"}, "notes_on_the_results": {"notes": ["As cut, the slab has an electric field inside, from a polar cut or from charge that passes between its sides, and it wasn't relaxed. Another termination of this face needn't have one. Such a field tilts a slab's levels, and makes its energy depend on its thickness. So its figures are unreliable, and none is given as a value.", "The cut breaks 6.8 Bi–O (2.18 to 2.57 Å) and 2.3 Ag–O (2.49 Å) bonds per nm², besides 4.5 Bi–O (2.89 to 2.93 Å) contacts, for the two new faces together."], "on_the_method": {"known_error": "None applies, since it gives no value."}}, "run_times": {"this_property": ["The learned potential PET-OMat, first guess at the structure, which DFT may not use (16 atoms): 11 s on 4 vCPUs (AMD EPYC).", "The learned potential PET-OMat, screening and relaxations of candidate slabs, 5 runs (at most 128 atoms): from 2.2 min (1 face) to 12 min (16 faces) on 16 vCPUs, summing to 23 min.", "r²SCAN single point, 18 runs: from 6 s (32 atoms, 24 k-points) to 7.3 min (96 atoms, 40 k-points, cell with vacuum) on 16 vCPUs, summing to 29 min.", "r²SCAN single point, 6 runs: from 25 s (16 atoms, 48 k-points) to 33 s (16 atoms, 64 k-points) on 4 vCPUs (Intel Xeon), summing to 2.9 min.", "r²SCAN relaxation in a fixed cell, 2 runs (9 k-points, cell with vacuum): 47 s (32 atoms, 10 steps) and 71 s (48 atoms, 9 steps) on 16 vCPUs (Intel Xeon).", "r²SCAN single point with band energies (48 atoms, 16 k-points, bands at 29 k-points, cell with vacuum): 90 s on 16 vCPUs (Intel Xeon).", "r²SCAN single point with band energies, 2 runs (16 atoms, bands at 1 k-point): 22 s (48 k-points) and 23 s (36 k-points) on 4 vCPUs (Intel Xeon).", "HSE06 single point with band energies (16 atoms, 48 k-points, bands at 3 k-points): 52 s on 16 vCPUs (Intel Xeon).", "HSE06 single point (32 atoms, 6 k-points, cell with vacuum): 27 s on 16 vCPUs (AMD EPYC).", "Together these used 15 vCPU-hours.", "These runs were for 7 cuts of its faces together."]}}